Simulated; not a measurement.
{"material": "F-43m SiC(110) on Pnma BaCu₂Se₂(001)", "family": "junctions of semiconductors and insulators", "design": {"substrate": "BaCu2Se2", "film": "SiC", "fit": 1}, "method": "One abrupt interface between two stoichiometric slabs in vacuum, at 0 K, with the film strained to the substrate. Indices are on the axes of each space group's standard setting. Each crystal was relaxed beforehand in r²SCAN+rVV10 in VASP. The learned potential PET-MAD ranked its faces and endings, and with D3 chose the arrangement, and but for magnetic metals and some other magnets set the film's thinning and inner displacements and each slab's far face, which DFT holds as they are. r²SCAN+rVV10 in our DFT code (PAW, 480 eV, dipole correction) relaxed up to 6 Å on each side of the interface, and the same atoms of each slab alone, for up to three pairs of endings. The values are those of the pair with the highest work of separation less the cost of its two cuts, which is the potential's less what the bare slabs gain in DFT. Band edges are those of the unstrained bulk crystals in HSE06, plus any spin–orbit shift from r²SCAN in VASP, lined up by the atoms' potentials in each slab's middle, and followed to the interface along any field there.", "check_against_measurements": {"summary": "The valence offsets were compared with published measurements on 103 pairs, whatever face was measured, and the conduction offsets on 40, many of them derived from measured gaps. They were 0.91 and 0.93 eV off (root mean square). Half of the valence offsets were within 0.38 eV, but 19 missed by over 1 eV, and the worst by 3.9 eV. Sorted afterwards, those with a face that is said to be made neutral by a partly filled plane, or with a warning of a field, did no better than predicting no change, and those with a gap of over 6 eV were about 1.2 eV off. The work and the dipole are unchecked. About a fifth of the library was added after this comparison: most of its magnets, ordered alloys and semimetals, every crystal of over 24 atoms, and those with Pr, Nd or a noble gas.", "properties": {"valence offset": {"bar": "missed, with a mean error in a change of 0.92 eV, against a bar of 0.35 and 1.76 for predicting no change", "least_change_taken_as_resolved": "0.95 eV"}, "conduction offset": {"bar": "missed, with a mean error in a change of 0.70 eV, against a bar of 0.35 and 1.42 for predicting no change", "least_change_taken_as_resolved": "0.95 eV"}}}, "known_limit": "Our DFT code often warns that a k-mesh, which is shifted off Γ, lacks the crystal's symmetry. For 107 bulk crystals with that warning, the HSE06 gaps were within 0.1 eV of VASP's. Its effect on the slabs is untested.", "warnings": ["Nothing tests how far the two crystals would react in time, or whether this interface could be grown. Other faces, endings or oxygen contents can give very different values."], "caution": "Some of these results are doubtful; see the notes after them.", "substrate": {"formula": "BaCu2Se2", "space_group": "Pnma", "lattice_lengths_A": [9.511, 4.175, 10.752], "face": "(001)", "cells_in_the_ending": 1, "outer_planes_before_relaxing": "Cu, CuSe at 0.8 Å, CuSe at 1.6 Å, Cu at 2.4 Å", "on_the_relaxed_bare_face": "each element's outermost atom lies at a depth of 0.0 Å for Se, 0.2 Å for Cu and 2.8 Å for Ba", "hse06_gap_eV": 1.69, "r2scan_rvv10_gap_without_spin_orbit_coupling_eV": 1.0, "spin_orbit_coupling_included": true, "bare_ionisation_energy_eV": 5.74, "bare_electron_affinity_eV": 4.05}, "film": {"formula": "SiC", "space_group": "F-43m", "lattice_lengths_A": [4.35, 4.35, 4.35], "face": "(110)", "cells_in_the_ending": 1, "outer_planes_before_relaxing": "SiC, SiC at 1.5 Å", "on_the_relaxed_bare_face": "each element's outermost atom lies at a depth of 0.0 Å for C and 0.2 Å for Si", "note": "The lattice lengths are the unstrained crystal's, and the bare levels the strained film's.", "hse06_gap_eV": 2.22, "r2scan_rvv10_gap_without_spin_orbit_coupling_eV": 1.68, "spin_orbit_coupling_included": false, "bare_ionisation_energy_eV": 6.69, "bare_electron_affinity_eV": 4.46}, "fit": "3 cells of SiC(110) on 1 of BaCu₂Se₂(001), with [001] along [010], in 39.7 Å² and 122 atoms; the film is strained by +3.1% and −4.0% in the plane and +1.2% along its normal", "values": {"valence_offset_eV": -0.77, "conduction_offset_eV": -0.24, "work_of_separation_J_per_m2": 1.85, "shortest_distance_across_A": 1.96, "interface_dipole_eV": 0.17, "alignment": "staggered (type II), with the lower conduction edge in SiC and the higher valence edge in BaCu₂Se₂"}, "standard_errors": {}, "definitions": {"valence_offset_eV": "The film's valence edge less the substrate's.", "conduction_offset_eV": "The film's conduction edge less the substrate's.", "work_of_separation_J_per_m2": "The energy to part the interface into two relaxed slabs, with the film still strained.", "shortest_distance_across_A": "The shortest distance between an atom of the substrate and one of the film.", "interface_dipole_eV": "How far joining raises the film's levels against the substrate's, from where a common vacuum level puts them."}, "search": ["the learned potential PET-MAD, with D3's dispersion, relaxed 30 placings of 3 pairs of endings, and has a work of separation of 1.94 J/m² for this one", "BaCu₂Se₂ ends, before relaxing and in one cell of its face, in Cu, CuSe at 0.8 Å, CuSe at 1.6 Å, Cu at 2.4 Å", "SiC ends, before relaxing and in one cell of its face, in SiC, SiC at 1.5 Å"], "other_endings": ["in the same DFT with BaCu₂Se₂ ending in CuSe, Cu at 0.8 Å, BaSe at 1.4 Å, which ranks 0.24 J/m² behind: valence offset −1.18 eV, conduction offset −0.65 eV, dipole +0.51 eV and work of separation 1.59 J/m², with a bare ionisation energy of 4.99 eV for BaCu₂Se₂ and C–Cu nearest across (its joined cell's furthest atom, of Cu, moved 0.68 Å)", "in the same DFT with BaCu₂Se₂ ending in BaSe, BaSe at 1.7 Å, Cu at 2.4 Å, which ranks 0.76 J/m² behind: valence offset −1.48 eV, conduction offset −0.95 eV, dipole +1.96 eV and work of separation 1.10 J/m², with a bare ionisation energy of 3.24 eV for BaCu₂Se₂ and Si–Se nearest across (its joined cell's furthest atom, of Si, moved 0.42 Å; less sure, for a field in a slab)"], "bonding": "shortest distance across 1.96 Å (C–Cu, the film's atom first); contacts within 1.17 times their covalent radii and 0.7 Å of both atoms' shortest: C–Cu 7.6 per nm² at 1.96–2.09 Å, Si–Se 2.5 per nm² at 2.32 Å, Si–Cu 7.6 per nm² at 2.36–2.58 Å", "structure": {"cell_A": [[4.175, 0.0, 0.0], [0.0, 9.511, 0.0], [0.0, 0.0, 57.6]], "symbols": "Se Ba Ba Se Cu Cu Se Se Cu Cu Se Ba Ba Se Cu Cu Se Se Cu Cu Se Ba Ba Se Cu Cu Se Se Cu Cu Se Ba Ba Se Cu Cu Se Se Cu Cu Se Ba Ba Se Cu Cu Se Se Cu Cu Si C Si C Si C Si C Si C Si C Si C Si C Si C Si C Si C Si C Si C Si C Si C Si C Si C Si C Si C Si C Si C Si C Si C Si C Si C Si C Si C Si C Si C Si C Si C Si C Si C Si C Si C Si C", "substrate_atoms": 50, "positions_from_the_learned_potential_A": [[3.13, 9.41, 6.62], [1.04, 2.26, 6.84], [1.04, 7.34, 8.11], [3.13, 4.64, 8.2], [3.13, 0.48, 8.95], [1.04, 4.06, 9.61], [1.04, 1.54, 9.77], [3.13, 7.98, 10.51], [3.13, 5.47, 10.55], [1.05, 8.92, 11.34], [1.04, 4.96, 11.93], [3.13, 2.3, 12.01], [3.13, 7.05, 13.57], [1.04, 0.21, 13.66], [1.04, 4.23, 14.28], [3.13, 0.74, 15.01], [3.13, 3.24, 15.06], [1.04, 6.27, 15.9], [1.04, 8.77, 15.95], [3.13, 5.28, 16.68], [3.13, 9.3, 17.3], [1.04, 2.46, 17.39], [1.04, 7.21, 18.95], [3.13, 4.55, 19.03], [3.13, 0.52, 19.66], [1.04, 4.02, 20.39], [1.04, 1.51, 20.44], [3.13, 8.0, 21.28], [3.13, 5.49, 21.32], [1.04, 8.99, 22.05], [1.04, 4.96, 22.68], [3.13, 2.3, 22.76], [3.13, 7.05, 24.33], [1.04, 0.21, 24.41], [1.04, 4.23, 25.03], [3.13, 0.74, 25.77], [3.13, 3.24, 25.81], [1.04, 6.27, 26.65], [1.04, 8.77, 26.7], [3.13, 5.28, 27.43], [3.13, 9.33, 28.01], [1.04, 2.63, 28.14], [1.05, 7.2, 29.63], [3.15, 4.6, 30.13], [3.04, 0.49, 30.39], [1.87, 3.5, 31.96], [0.99, 1.48, 30.9], [3.17, 7.76, 31.85], [4.12, 5.43, 32.39], [4.16, 0.25, 32.6], [0.02, 6.11, 50.76], [3.42, 4.53, 50.98], [2.33, 4.53, 49.48], [1.31, 6.11, 49.45], [0.24, 6.11, 47.86], [3.37, 4.53, 47.89], [2.33, 4.52, 46.33], [1.29, 6.11, 46.33], [0.24, 6.11, 44.78], [3.38, 4.53, 44.78], [2.33, 4.53, 43.22], [1.29, 6.11, 43.22], [0.24, 6.11, 41.66], [3.38, 4.53, 41.66], [2.33, 4.53, 40.11], [1.29, 6.11, 40.11], [0.24, 6.11, 38.55], [3.38, 4.53, 38.56], [2.33, 4.52, 37.01], [1.29, 6.11, 37.0], [0.22, 6.11, 35.44], [3.41, 4.53, 35.47], [2.28, 4.57, 34.01], [1.21, 6.06, 33.86], [0.02, 9.28, 50.76], [3.42, 7.7, 50.98], [2.33, 7.7, 49.48], [1.31, 9.28, 49.45], [0.24, 9.28, 47.86], [3.37, 7.7, 47.89], [2.33, 7.7, 46.33], [1.29, 9.28, 46.33], [0.24, 9.28, 44.78], [3.38, 7.7, 44.78], [2.33, 7.7, 43.22], [1.29, 9.28, 43.22], [0.24, 9.28, 41.66], [3.38, 7.7, 41.66], [2.33, 7.7, 40.11], [1.29, 9.28, 40.11], [0.24, 9.28, 38.56], [3.38, 7.69, 38.55], [2.32, 7.7, 37.0], [1.29, 9.28, 37.02], [0.22, 9.28, 35.48], [3.34, 7.69, 35.41], [2.14, 7.69, 33.9], [1.27, 9.32, 33.98], [0.02, 2.94, 50.76], [3.42, 1.36, 50.98], [2.33, 1.36, 49.48], [1.31, 2.94, 49.45], [0.24, 2.94, 47.86], [3.37, 1.36, 47.89], [2.33, 1.35, 46.33], [1.29, 2.94, 46.33], [0.24, 2.94, 44.78], [3.38, 1.36, 44.78], [2.33, 1.36, 43.22], [1.29, 2.94, 43.22], [0.24, 2.94, 41.66], [3.38, 1.36, 41.66], [2.33, 1.36, 40.11], [1.29, 2.94, 40.11], [0.24, 2.94, 38.55], [3.38, 1.36, 38.56], [2.32, 1.36, 37.02], [1.29, 2.95, 36.99], [0.27, 2.95, 35.38], [3.42, 1.37, 35.49], [2.3, 1.32, 34.02], [1.43, 2.94, 33.87]], "relaxed_positions_A": [[3.13, 9.41, 6.62], [1.04, 2.26, 6.84], [1.04, 7.34, 8.11], [3.13, 4.64, 8.2], [3.13, 0.48, 8.95], [1.04, 4.06, 9.61], [1.04, 1.54, 9.77], [3.13, 7.98, 10.51], [3.13, 5.47, 10.55], [1.05, 8.92, 11.34], [1.04, 4.96, 11.93], [3.13, 2.3, 12.01], [3.13, 7.05, 13.57], [1.04, 0.21, 13.66], [1.04, 4.23, 14.28], [3.13, 0.74, 15.01], [3.13, 3.24, 15.06], [1.04, 6.27, 15.9], [1.04, 8.77, 15.95], [3.13, 5.28, 16.68], [3.13, 9.3, 17.3], [1.04, 2.46, 17.39], [1.04, 7.21, 18.95], [3.13, 4.55, 19.03], [3.13, 0.52, 19.66], [1.04, 4.02, 20.39], [1.04, 1.51, 20.44], [3.13, 8.0, 21.28], [3.13, 5.49, 21.32], [1.04, 8.99, 22.05], [1.04, 4.96, 22.68], [3.13, 2.3, 22.76], [3.13, 7.05, 24.33], [1.04, 0.21, 24.41], [1.04, 4.23, 25.03], [3.13, 0.74, 25.77], [3.13, 3.24, 25.81], [1.04, 6.27, 26.65], [1.04, 8.77, 26.7], [3.13, 5.28, 27.43], [3.15, 9.3, 28.01], [1.05, 2.61, 28.15], [1.04, 7.17, 29.64], [3.19, 4.56, 30.09], [3.14, 0.46, 30.39], [1.88, 3.5, 31.97], [1.1, 1.48, 30.91], [3.14, 7.76, 31.83], [4.08, 5.4, 32.41], [4.15, 0.27, 32.58], [0.01, 6.13, 50.81], [3.41, 4.54, 51.04], [2.32, 4.54, 49.53], [1.3, 6.13, 49.5], [0.23, 6.13, 47.92], [3.36, 4.54, 47.94], [2.32, 4.54, 46.38], [1.28, 6.12, 46.38], [0.23, 6.13, 44.83], [3.37, 4.54, 44.83], [2.32, 4.54, 43.27], [1.28, 6.13, 43.27], [0.23, 6.13, 41.72], [3.37, 4.54, 41.72], [2.32, 4.54, 40.16], [1.28, 6.13, 40.16], [0.23, 6.13, 38.6], [3.37, 4.54, 38.6], [2.32, 4.53, 37.05], [1.28, 6.13, 37.04], [0.22, 6.13, 35.48], [3.41, 4.54, 35.51], [2.28, 4.59, 34.02], [1.2, 6.08, 33.91], [0.01, 9.3, 50.81], [3.41, 7.71, 51.04], [2.32, 7.71, 49.53], [1.3, 9.3, 49.5], [0.23, 9.3, 47.92], [3.36, 7.71, 47.94], [2.32, 7.71, 46.38], [1.28, 9.29, 46.38], [0.23, 9.3, 44.83], [3.37, 7.71, 44.83], [2.32, 7.71, 43.27], [1.28, 9.3, 43.27], [0.23, 9.3, 41.72], [3.37, 7.71, 41.72], [2.32, 7.71, 40.16], [1.28, 9.3, 40.16], [0.23, 9.29, 38.61], [3.37, 7.71, 38.6], [2.31, 7.71, 37.04], [1.27, 9.29, 37.07], [0.21, 9.3, 35.52], [3.32, 7.71, 35.44], [2.13, 7.71, 33.92], [1.25, 9.34, 34.01], [0.01, 2.96, 50.81], [3.41, 1.37, 51.04], [2.32, 1.37, 49.53], [1.3, 2.96, 49.5], [0.23, 2.96, 47.92], [3.36, 1.37, 47.94], [2.32, 1.37, 46.38], [1.28, 2.95, 46.38], [0.23, 2.96, 44.83], [3.37, 1.37, 44.83], [2.32, 1.37, 43.27], [1.28, 2.96, 43.27], [0.23, 2.96, 41.72], [3.37, 1.37, 41.72], [2.32, 1.37, 40.16], [1.28, 2.96, 40.16], [0.23, 2.96, 38.59], [3.37, 1.37, 38.61], [2.31, 1.38, 37.07], [1.28, 2.96, 37.03], [0.27, 2.96, 35.42], [3.41, 1.39, 35.55], [2.31, 1.32, 34.06], [1.44, 2.96, 33.9]], "largest_force_eV_per_A": 0.044}, "notes_on_the_results": {"warnings": ["The joined cell has rearranged, moving an atom of Cu in BaCu₂Se₂ by 1.4 Å, and another search could end elsewhere."]}, "run_times": ["structure search with the learned potential PET-MAD and D3 (122 atoms): 292 s on 16 vCPUs (Intel Xeon).", "r²SCAN+rVV10 potentials and edges of a bulk crystal in our DFT code, 2 runs (2 to 20 atoms): 6 to 10 s each on 16 vCPUs (AMD EPYC, Intel Xeon).", "HSE06 band edges of a bulk crystal in our DFT code (20 atoms): 23 s on 60 vCPUs (AMD EPYC).", "HSE06 band edges of a bulk crystal in our DFT code (2 atoms): 8 s on 16 vCPUs (Intel Xeon).", "r²SCAN+rVV10 relaxation of a slab in our DFT code, 7 runs (50 to 122 atoms): 35 to 453 s each on 16 vCPUs (AMD EPYC, Intel Xeon).", "r²SCAN+rVV10 single point of a slab in our DFT code, 7 runs (50 to 122 atoms): 19 to 213 s each on 16 vCPUs (AMD EPYC)."]}